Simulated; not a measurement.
{"series": "Wet etching by HF₂⁻, with 3 further water molecules: Si–H, with H or SiH₃ on the centre", "what_changes": "the number of SiH₃ groups on the centre", "about": "These values are gathered from the members' own records, and the series may have further members that aren't given here. A pair of members is compared in the methods that have both. The methods disagree on it if two put it in opposite orders, each by more than any stated margin, and it's otherwise too close to tell if one is within that margin. Signs are counted likewise. A percentage is null where the mean size is within the margin. Agreement between methods doesn't show that they're right.", "quantities": [{"quantity": "the free-energy barrier at 25 °C, in kJ/mol, as the largest rise from the separate reactants, their complex or an intermediate", "methods_and_checks": ["Each cluster is a free molecule, whose name gives the bond that breaks after a dash, or as atoms 1 and 2 of its SMILES, and one step's rate isn't a film's etch rate. The functionals' values are def2-TZVPD single points by PySCF 2.15.1, in SMD water unless another continuum is named, on B3LYP-D4's structures, which a learned potential proposed, and with B3LYP-D4's vibrations. Any CCSD(T) is Psi4 1.11's DLPNO, with MP2's correction to the basis limit and ωB97M-V's solvation. The separate reactants are the cluster alone, and the etchant with its waters, each at 1 mol/L but for water, which is pure. Every method's barrier is along the path whose top is the lowest found by ωB97M-V, though it may start from a minimum beside that path, and every method's highest free energy is on that same path, which needn't be the lowest by the other methods. These calculations missed their check against measurements. ωB97M-V's barriers are 13 kJ/mol (17%) off on average for molecules in water, and order 49 of 53 clearly different pairs rightly, but its differences are about as far off as the measured ones are large. Against films' etch rates it's 27 kJ/mol (30%) off for Si, Ge and their compounds, and 44 (54%) too low for metals' oxides. It orders only 24 of 35 clear pairs of films rightly, and wrongly makes nitride faster than silica in dilute HF, and Ge slower than Si in H₂O₂."], "members": [{"member": "SiH₃–H", "note": "Associative.", "ωB97M-V": 79.3, "PBE0-D3(BJ)": 76.7, "r²SCAN-D4": 74.9, "LC-ωPBE-D3(BJ)": 82.3, "CCSD(T)": 89.3, "ωB97M-V in C-PCM": 75.4}, {"member": "SiH₂(SiH₃)–H", "note": "Associative.", "ωB97M-V": 82.1, "PBE0-D3(BJ)": 78.4, "r²SCAN-D4": 68.7, "LC-ωPBE-D3(BJ)": 87.6, "CCSD(T)": 94.0, "ωB97M-V in C-PCM": 80.2}, {"member": "SiH(SiH₃)₂–H", "note": "Associative.", "ωB97M-V": 86.5, "PBE0-D3(BJ)": 83.7, "r²SCAN-D4": 73.8, "LC-ωPBE-D3(BJ)": 92.7, "CCSD(T)": 99.9, "ωB97M-V in C-PCM": 85.0}, {"member": "Si(SiH₃)₃–H", "note": "Associative.", "ωB97M-V": 93.2, "PBE0-D3(BJ)": 92.4, "r²SCAN-D4": 82.2, "LC-ωPBE-D3(BJ)": 98.9, "CCSD(T)": 108.0, "ωB97M-V in C-PCM": 96.6}], "agreement": {"margin": 4.0, "all methods": {"on_each_member's_sign": {"agree": 4, "disagree": 0}, "on_each_pair's_order": {"agree": 4, "disagree": 1, "too_close_to_tell": 1}}, "PBE0-D3(BJ) against ωB97M-V": {"on_each_member's_sign": {"agree": 4, "disagree": 0}, "on_each_pair's_order": {"agree": 5, "disagree": 0, "too_close_to_tell": 1}, "mean_difference": -2.47, "mean_absolute_difference_as_percent_of_the_mean_size": 2.9, "mean_absolute_difference_in_changes_between_members_as_percent_of_their_mean_size": 19.3}, "r²SCAN-D4 against ωB97M-V": {"on_each_member's_sign": {"agree": 4, "disagree": 0}, "on_each_pair's_order": {"agree": 4, "disagree": 0, "too_close_to_tell": 2}, "mean_difference": -10.4, "mean_absolute_difference_as_percent_of_the_mean_size": 12.2, "mean_absolute_difference_in_changes_between_members_as_percent_of_their_mean_size": 62.3}, "LC-ωPBE-D3(BJ) against ωB97M-V": {"on_each_member's_sign": {"agree": 4, "disagree": 0}, "on_each_pair's_order": {"agree": 5, "disagree": 0, "too_close_to_tell": 1}, "mean_difference": 5.1, "mean_absolute_difference_as_percent_of_the_mean_size": 6.0, "mean_absolute_difference_in_changes_between_members_as_percent_of_their_mean_size": 21.3}, "CCSD(T) against ωB97M-V": {"on_each_member's_sign": {"agree": 4, "disagree": 0}, "on_each_pair's_order": {"agree": 5, "disagree": 0, "too_close_to_tell": 1}, "mean_difference": 12.5, "mean_absolute_difference_as_percent_of_the_mean_size": 14.7, "mean_absolute_difference_in_changes_between_members_as_percent_of_their_mean_size": 34.5}, "ωB97M-V in C-PCM against ωB97M-V": {"on_each_member's_sign": {"agree": 4, "disagree": 0}, "on_each_pair's_order": {"agree": 5, "disagree": 0, "too_close_to_tell": 1}, "mean_difference": -0.975, "mean_absolute_difference_as_percent_of_the_mean_size": 3.1, "mean_absolute_difference_in_changes_between_members_as_percent_of_their_mean_size": 48.4}}}, {"quantity": "the path's highest free energy above the separate reactants at 25 °C, in kJ/mol", "methods_and_checks": ["Each cluster is a free molecule, whose name gives the bond that breaks after a dash, or as atoms 1 and 2 of its SMILES, and one step's rate isn't a film's etch rate. The functionals' values are def2-TZVPD single points by PySCF 2.15.1, in SMD water unless another continuum is named, on B3LYP-D4's structures, which a learned potential proposed, and with B3LYP-D4's vibrations. Any CCSD(T) is Psi4 1.11's DLPNO, with MP2's correction to the basis limit and ωB97M-V's solvation. The separate reactants are the cluster alone, and the etchant with its waters, each at 1 mol/L but for water, which is pure. Every method's barrier is along the path whose top is the lowest found by ωB97M-V, though it may start from a minimum beside that path, and every method's highest free energy is on that same path, which needn't be the lowest by the other methods. These calculations missed their check against measurements. ωB97M-V's barriers are 13 kJ/mol (17%) off on average for molecules in water, and order 49 of 53 clearly different pairs rightly, but its differences are about as far off as the measured ones are large. Against films' etch rates it's 27 kJ/mol (30%) off for Si, Ge and their compounds, and 44 (54%) too low for metals' oxides. It orders only 24 of 35 clear pairs of films rightly, and wrongly makes nitride faster than silica in dilute HF, and Ge slower than Si in H₂O₂."], "members": [{"member": "SiH₃–H", "ωB97M-V": 79.3, "PBE0-D3(BJ)": 76.7, "r²SCAN-D4": 74.9, "LC-ωPBE-D3(BJ)": 82.3, "CCSD(T)": 89.3, "ωB97M-V in C-PCM": 75.4}, {"member": "SiH₂(SiH₃)–H", "ωB97M-V": 82.1, "PBE0-D3(BJ)": 78.4, "r²SCAN-D4": 68.7, "LC-ωPBE-D3(BJ)": 87.6, "CCSD(T)": 94.0, "ωB97M-V in C-PCM": 80.2}, {"member": "SiH(SiH₃)₂–H", "ωB97M-V": 86.5, "PBE0-D3(BJ)": 83.7, "r²SCAN-D4": 73.8, "LC-ωPBE-D3(BJ)": 92.7, "CCSD(T)": 99.9, "ωB97M-V in C-PCM": 85.0}, {"member": "Si(SiH₃)₃–H", "ωB97M-V": 93.2, "PBE0-D3(BJ)": 92.4, "r²SCAN-D4": 82.2, "LC-ωPBE-D3(BJ)": 98.9, "CCSD(T)": 108.0, "ωB97M-V in C-PCM": 96.6}], "agreement": {"margin": 4.0, "all methods": {"on_each_member's_sign": {"agree": 4, "disagree": 0}, "on_each_pair's_order": {"agree": 4, "disagree": 1, "too_close_to_tell": 1}}, "PBE0-D3(BJ) against ωB97M-V": {"on_each_member's_sign": {"agree": 4, "disagree": 0}, "on_each_pair's_order": {"agree": 5, "disagree": 0, "too_close_to_tell": 1}, "mean_difference": -2.47, "mean_absolute_difference_as_percent_of_the_mean_size": 2.9, "mean_absolute_difference_in_changes_between_members_as_percent_of_their_mean_size": 19.3}, "r²SCAN-D4 against ωB97M-V": {"on_each_member's_sign": {"agree": 4, "disagree": 0}, "on_each_pair's_order": {"agree": 4, "disagree": 0, "too_close_to_tell": 2}, "mean_difference": -10.4, "mean_absolute_difference_as_percent_of_the_mean_size": 12.2, "mean_absolute_difference_in_changes_between_members_as_percent_of_their_mean_size": 62.3}, "LC-ωPBE-D3(BJ) against ωB97M-V": {"on_each_member's_sign": {"agree": 4, "disagree": 0}, "on_each_pair's_order": {"agree": 5, "disagree": 0, "too_close_to_tell": 1}, "mean_difference": 5.1, "mean_absolute_difference_as_percent_of_the_mean_size": 6.0, "mean_absolute_difference_in_changes_between_members_as_percent_of_their_mean_size": 21.3}, "CCSD(T) against ωB97M-V": {"on_each_member's_sign": {"agree": 4, "disagree": 0}, "on_each_pair's_order": {"agree": 5, "disagree": 0, "too_close_to_tell": 1}, "mean_difference": 12.5, "mean_absolute_difference_as_percent_of_the_mean_size": 14.7, "mean_absolute_difference_in_changes_between_members_as_percent_of_their_mean_size": 34.5}, "ωB97M-V in C-PCM against ωB97M-V": {"on_each_member's_sign": {"agree": 4, "disagree": 0}, "on_each_pair's_order": {"agree": 5, "disagree": 0, "too_close_to_tell": 1}, "mean_difference": -0.975, "mean_absolute_difference_as_percent_of_the_mean_size": 3.1, "mean_absolute_difference_in_changes_between_members_as_percent_of_their_mean_size": 48.4}}}]}